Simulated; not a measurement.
{"formula": "Fr2PtH6", "space_group": "Fm-3m", "property": "orbital make-up of the electronic states", "method": {"name": "r²SCAN, with Löwdin's projections of the states", "program": "our DFT code", "known_error": "In our tests on 61 crystals, our DFT code and VASP agreed within 0.05 eV on a centre and 1 point on a share nine times in ten, but another choice of orbitals often changes a share by 10 to 60% of itself, and typically moves a centre by 0.1 eV, or by 0.3 for an early metal's d and 0.7 for a metal's p."}, "notes": ["Our DFT code projects the states on free atoms' orbitals, made orthogonal by Löwdin's method, and our own script averages over energy, so counts and shares are approximate.", "A shell's centre is the mean energy of the middle 80% of its filled states, over all its element's atoms, and its marks are the means around their 10% and 90% points. Its count includes its share of the bonds, so a formally empty shell has one too.", "Energies are from the valence-band top, and states are counted down to −12 eV. A shell may have gaps between its marks, so its centre is a mean and needn't be a level. Weight in a distant band can pull a mark far out, and the centre too.", "The shares of the highest filled and the lowest empty state are means over any states that are degenerate with them. Those within 0.3 eV can differ, since a flatter band nearby can outweigh that state.", "These states are calculated without spin–orbit coupling, which would split Pt 5d.", "The remaining notes are on the crystal's structure and ground state.", "Nearly all the compounds of Fr from which the hull is built are copies of like elements' compounds, so a missing competing phase is likelier than usual.", "The gap in r²SCAN is typically 20 to 30% too narrow, by our tests."], "caution": "Some of these results are doubtful; see the notes after them.", "structure": {"cell": {"a": 9.158}, "sites": [["Fr", "8c", 0.25, 0.25, 0.25], ["Pt", "4a", 0, 0, 0], ["H", "24e", 0.1793, 0, 0]], "relaxed_in": "r²SCAN", "starting_structure": "a guess, made by putting other elements into another crystal's structure, with its cell estimated from like compounds, by learned potentials and a fit to DFT's volumes"}, "values": {"filled_shells": {"Pt 5d": {"electrons_per_atom": 8.8, "centre_eV": -1.73, "lower_mark_eV": -4.1, "upper_mark_eV": -0.8}, "H 1s": {"electrons_per_atom": 1.3, "centre_eV": -1.39, "lower_mark_eV": -4.8, "upper_mark_eV": -0.1}}, "shares_within_0.3_eV_of_the_valence_band_top_percent": {"H 1s": 89, "Pt 5d": 1, "the rest": 9}, "shares_within_0.3_eV_of_the_conduction_band_bottom_percent": {"H 1s": 37, "Pt 5d": 13, "the rest": 50}, "shares_of_the_highest_filled_state_percent": {"H 1s": 92, "the rest": 8}, "shares_of_the_lowest_empty_state_percent": {"H 1s": 40, "Pt 5d": 14, "the rest": 46}}, "ground_state": {"method": "r²SCAN", "program": "our DFT code", "energy_above_hull_meV_per_atom": 0, "magnetic_order": "none"}, "notes_on_the_results": {"notes": ["The rest of the states lies in shells that aren't named, such as most elements' outer s, or in no orbital, as between the atoms. At the conduction-band bottom it is so large that the named shells are a poor description. Most metals' empty p shells aren't projected on, so their neighbours' counts and shares take in part of that weight."]}, "run_times": {"this_property": ["Our DFT code, r²SCAN single point with density of states (9 atoms, 5×5×5 k-mesh, 11×11×11 k-mesh for the density of states): 6 s on 16 vCPUs (Intel Xeon)."]}}